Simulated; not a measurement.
{"formula": "KHgF4", "space_group": "I4/mcm", "property": "effective masses", "method": {"name": "r²SCAN without spin–orbit coupling or phonons, as the bare bands' conductivity masses, averaged over each edge's carriers at 300 K", "program": "The DFT code and BoltzTraP2 26.3.1"}, "notes": ["A carrier's mass is the harmonic mean over directions.", "The distance to the next band is the least at one k-point, among the states within 0.1 eV of the edge.", "Spin–orbit coupling on its heavy atoms can change the masses markedly.", "The moments are held in their order, which a real crystal may have lost at 300 K. Another order, even of nearly the same energy, can halve or double a heavy mass.", "Values are capped at 50 mₑ. A heavier mass is only rough, and the interpolation's noise can make it far too light.", "The remaining notes are on the crystal's structure and ground state.", "r²SCAN can choose the wrong magnetic order, or give one to a crystal that really has none."], "caution": "Some of these results are doubtful; see the notes after them.", "values": {"electron_mass_mₑ": "over 50", "electron_masses_by_direction_mₑ": {"in the ab plane": "over 50", "along c": "over 50"}, "electron_density_of_states_mass_mₑ": 37, "effective_density_of_conduction_states_at_300_K_per_cm3": 5.6e+21, "distance_to_the_next_conduction_band_of_its_spin_eV": 0.0, "hole_mass_mₑ": "over 50", "hole_masses_by_direction_mₑ": {"in the ab plane": "over 50", "along c": "over 50"}, "hole_density_of_states_mass_mₑ": 29, "effective_density_of_valence_states_at_300_K_per_cm3": 3.8e+21, "distance_to_the_next_valence_band_of_its_spin_eV": 0.0}, "structure": {"cell": {"a": 5.777, "c": 12.06}, "sites": [["K", "4a", 0, 0, 0.25], ["Hg", "4d", 0, 0.5, 0], ["F", "16l", 0.1871, 0.6871, 0.1135]], "relaxed_in": "r²SCAN", "starting_structure": "a guess, made by putting other elements into another crystal's structure, and relaxing or resizing it with learned potentials"}, "ground_state": {"method": "r²SCAN", "program": "dft", "energy_above_hull_meV_per_atom": 0, "magnetic_order": "antiferromagnetic"}, "notes_on_the_results": {"notes": ["Electrons: 66 mₑ in the ab plane and 790 along c, with a harmonic mean of 95. Their density-of-states mass, with all bands and valleys, is 36.6 mₑ. At the edge's own wavevector, the next band of its spin lies 0.02 eV higher. Among the states within 0.1 eV of the edge, that vertical distance falls to zero.", "Holes: 61 mₑ in the ab plane and 2200 along c, with a harmonic mean of 91. Their density-of-states mass, with all bands and valleys, is 28.6 mₑ. Two bands of one spin meet at the edge, to within 5 meV.", "The gap of these bands, 1.06 eV, is well under HSE06's, 2.37, so their edges may be other states than the real ones, or have other shapes.", "The magnetic cell is twice as large as the crystal's primitive cell. That folds the bands, so the next band can be the same one, brought from another wavevector.", "The remaining notes are on the crystal's structure and ground state.", "At its size, the gap in r²SCAN is typically 20 to 40% too narrow, by our tests, and can be under half the real one."], "on_the_method": {"known_error": "We have no test on magnets or on bands as narrow as its electrons' and holes', whose masses depend strongly on the functional, and whose real carriers often hop as small polarons."}}, "run_times": {"this_property": ["r²SCAN single point with band energies, 5 runs (24 atoms, 100 k-points, spin-polarised): from 9 s (bands at 2 k-points) to 72 s (bands at 320 k-points) on 16 vCPUs (AMD EPYC), summing to 2.5 min.", "BoltzTraP2, band interpolation and Boltzmann transport (24 atoms, 8 bands, 27 irreducible k-points): 3 s on 4 vCPUs (Intel Xeon).", "Together these used 40 vCPU-minutes."]}}